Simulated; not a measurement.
{"reaction": "Ti(CH3)I3 + Al(CH3)3 → Ti(CH3)2I2 + Al(CH3)2I", "what": "Exchange of ligands in the gas: I on Ti changes places with CH3 on the Al of Al(CH3)3.", "about": "One reaction of two uncharged molecules in the gas. The first is a precursor for atomic layer or chemical vapour deposition, a fragment of one or the product of its earlier exchanges, and the other a co-reactant, etchant, by-product or radical that it may meet. Such reactions run where doses overlap, and are only analogues of those on a surface. The reaction was listed by rule, so the same pair may react faster in another way, and its molecules may never have been made. Each is taken as a monomer, though some, such as BH3 and many of Al's, dimerise. Formulas show which atoms are joined, and no multiple bonds.", "method": {"program": "PySCF 2.15.1, in Gaussian basis sets with density fitting. Elements beyond Kr have scalar-relativistic core potentials, and lighter ones no relativity.", "search": "The learned potential OrbMol-v2 searched each molecule's shapes, conformers and spins. It sought the path from random guesses with the bonds half made, and by drawing the free molecules together, and followed each saddle down on both sides. Isomers of one complex are taken to interconvert freely.", "structures": "The lowest few forms of each molecule and the lowest path's saddles were relaxed in ωB97X-D3(BJ), in def2-TZVP with def2-SVP on C and H. So were that path's intermediates, and the reactants' complex and the deepest one where the potential binds them by over 34 kJ/mol, in one whole spin. That functional also gave the harmonic vibrations (by finite differences), the dipoles, the Mayer bond orders and the Hirshfeld charges, whose free atoms are spherical, spin-restricted Hartree–Fock ones.", "energies": "Single points on those structures in def2-TZVPD, with no counterpoise correction. ωB97M-V is the main method, and each molecule has the spin that is lowest in it. Open shells are unrestricted, and so is a singlet saddle, pair's complex or molecule with a partly filled d shell, where ωB97X-D3(BJ) finds that lower. Those states were tested for stability only in that functional, from which the others start. The d⁰ molecules of Cr, Ru and Os were tested too, unless a doubt says otherwise, but are taken as open shells only where all four functionals prefer that by 8 kJ/mol or more, since exact exchange favours it. Other singlet molecules are restricted and untested. r²SCAN has no exact exchange, and usually puts barriers too low. Spin–orbit coupling is left out, but for the levels of free O, OH and halogen atoms, which are from separate first-order PBE0 runs in our DFT code.", "CCSD(T)": "On restricted Hartree–Fock orbitals with a frozen core, in def2-TZVPP, plus MP2's change on going to def2-QZVPP. It isn't extrapolated to a complete basis. Transition metals' outer s and p shells, and the d shells of Ga to Br and In to I, are correlated in these valence bases with no counterpoise correction, which overbinds their saddles and complexes (by up to 26 kJ/mol, or 39%, in a few tests in MP2).", "thermal_terms": "Ideal gases at 1 bar, of rigid rotors with unscaled harmonic vibrations, each in one conformer. The entropy of modes under about 100 cm⁻¹ is damped by Grimme's formula. All the methods share these terms.", "rates": "Transition-state theory from the free reactants over each saddle, with Eckart's tunnelling. That is in series with their meeting, as hard spheres 5 Å across, and with the products' parting, by detailed balance with such a meeting (or for a single product, with its falling apart at kT/h). They're forward rates, in the limit of high pressure, with any complex in a steady state. An error of 10 kJ/mol changes one eightfold at 300 °C. The shared entropies' error can be tenfold too, and isn't in the spread."}, "known_errors": ["Against measurements on small molecules, ωB97M-V missed three of our five marks. Its reaction enthalpies are off by 7 kJ/mol on average (8%) in 27 cases with no transition metal, which passed, and by 20 (24%) in 14 with one, which missed. Its 16 rates of abstraction are off threefold on average, which passed. Its 12 other rates are off twentyfold, and their changes between like cases by 106%, which missed. The worst are its only two of transition metals: Ti(NMe2)4 with NH3 is ten million times too slow, for no known reason, and Fe(CO)4 with H2, which changes spin, 20,000 times too fast. Its 20 activation energies are off by 7 kJ/mol (42%), which missed. In that order CCSD(T), which lacks that Ti case, is off by 6%, 16%, elevenfold, eightfold and 21%. Four more cases have no calculated rate. Nearly all the rates are of silanes and germanes, and none is of Mo, W, Ru, Rh or Ir, nor of an exchange between centres, a silylation, an addition to an oxo or a transfer of O.", "In 47 random cases with a rate, most of them small, a separate search from other random starts gave one over ten times higher in 1 (2%), by 300,000 times, and over ten times lower in 2.", "DFT refines only the potential's lowest saddle for a stage, unless that fails. "], "molecules": {"Ti(CH3)I3": {"spin": "singlet", "reacting_bonds": ["Ti–I 2.51 Å, order 1.26"], "dipole_D": 1.44, "symmetry_number": 3}, "Al(CH3)3": {"spin": "singlet", "reacting_bonds": ["Al–C 1.96 Å, order 1.05"], "dipole_D": 0.01, "symmetry_number": 6}, "Ti(CH3)2I2": {"spin": "singlet", "reacting_bonds": ["Ti–C 2.02 Å, order 1.20"], "dipole_D": 2.05, "symmetry_number": 2}, "Al(CH3)2I": {"spin": "singlet", "reacting_bonds": ["Al–I 2.47 Å, order 1.13"], "charges_e": ["Al +0.53"], "dipole_D": 2.25, "symmetry_number": 2}}, "reaction_enthalpy_at_298_K_kJ_mol": {"ωB97M-V": -2.4, "PW6B95-D3(BJ)": 10.6, "PBE0-D3(BJ)": 6.6, "r²SCAN-D4": 10.9, "CCSD(T)": 13.4, "range": "15.8 kJ/mol, 180% of their mean size", "signs": "differ"}, "of_which_zero_point_kJ_mol": -1.5, "reaction_entropy_at_298_K_J_mol_K": 20.6, "ωB97M-V_reaction_free_energy_at_1_bar_kJ_mol": {"100 °C": -10.5, "200 °C": -13.3, "300 °C": -16.3, "400 °C": -19.4}, "paths": [{"whole_spin": "singlet", "tries": 128, "path": "The lowest found. A lower one may exist.", "stages": [{"saddle_between": "the reactants' complex and the products' complex, by descents in DFT", "imaginary_mode_cm-1": "72i", "enthalpy_over_the_free_reactants_at_298_K_kJ_mol": {"ωB97M-V": -7.7, "PW6B95-D3(BJ)": -17.5, "PBE0-D3(BJ)": -14.1, "r²SCAN-D4": -5.8, "range": "11.7 kJ/mol, 104% of their mean size", "signs": "agree"}, "of_which_zero_point_kJ_mol": 5.4, "entropy_at_298_K_J_mol_K": -182.2, "parting": ["Ti–I 2.59 Å, order 1.01", "Al–C 1.98 Å, order 0.96"], "forming": ["Ti–C 3.16 Å, order 0.10", "Al–I 2.80 Å, order 0.30"], "charge_on_the_first_reactants_atoms_e": 0.2, "structure_Å": "Ti 0.00 0.00 0.00; C -1.09 1.39 0.97; H -0.70 2.39 0.70; H -2.15 1.29 0.71; H -0.94 1.21 2.05; I -0.25 -2.43 0.85; I 0.36 0.55 -2.43; I 2.23 0.55 1.00; Al -2.97 -1.96 0.39; C -3.50 -3.79 -0.09; H -3.34 -4.50 0.74; H -4.57 -3.83 -0.35; H -2.94 -4.18 -0.96; C -3.51 -1.22 2.12; H -2.91 -0.36 2.46; H -3.43 -1.99 2.91; H -4.56 -0.90 2.10; C -2.83 -0.76 -1.18; H -2.44 -1.28 -2.07; H -3.91 -0.57 -1.39; H -2.40 0.25 -1.17"}], "lowest_complexes_found": [{"what": "the products' complex", "enthalpy_over_the_free_reactants_at_298_K_kJ_mol": {"ωB97M-V": -56.5, "PW6B95-D3(BJ)": -53.9, "PBE0-D3(BJ)": -54.4, "r²SCAN-D4": -30.8, "range": "25.7 kJ/mol, 53% of their mean size", "signs": "agree"}, "entropy_at_298_K_J_mol_K": -162.5, "parting": ["Ti–I 2.80 Å, order 0.65", "Al–C 4.38 Å, order 0.00"], "forming": ["Ti–C 2.02 Å, order 1.23", "Al–I 2.63 Å, order 0.60"], "other_bonds_between_the_two": ["I–Al 2.63 Å, order 0.62"], "charge_on_the_first_reactants_atoms_e": 0.06}]}], "rates": {"°C": [100, 200, 300, 400], "log10_rate_constant_cm3_per_molecule_and_s": {"ωB97M-V": [-14.9, -14.9, -14.9, -14.9], "PW6B95-D3(BJ)": [-13.5, -13.8, -14.0, -14.1], "PBE0-D3(BJ)": [-14.0, -14.2, -14.3, -14.4], "r²SCAN-D4": [-15.1, -15.1, -15.1, -15.0], "range": [1.6, 1.3, 1.1, 0.9]}, "ωB97M-V_log10_chance_per_collision": [-5.3, -5.4, -5.4, -5.4], "ωB97M-V_limited_at_300_°C_by": "a saddle", "ωB97M-V_tunnelling_factor_at_the_highest_saddle": [1.0, 1.0, 1.0, 1.0]}, "doubts": ["Some of these results are doubtful; see the notes after them."], "notes_on_the_results": {"doubts": ["DFT didn't confirm the potential's lowest saddle for a stage of the singlet path, so the one given is from its next, which was up to 39 kJ/mol higher.", "Its highest saddle lies below the free reactants in electronic energy, where transition-state theory overstates the rate. No barrier was sought on the way into the complex before it."]}, "run_times": ["search over shapes, conformers and spins, with the learned potential OrbMol-v2, 4 runs (8 to 13 atoms): 20 to 26 s each on 4 vCPUs (AMD EPYC).", "ωB97X-D3(BJ) relaxations and vibrations, and single points in four functionals, in PySCF, 2 runs (8 to 11 atoms): 481 to 609 s each on 8 vCPUs (AMD EPYC, Intel Xeon).", "ωB97X-D3(BJ) relaxations and vibrations, and single points in four functionals, in PySCF, 2 runs (10 to 13 atoms): 277 to 320 s each on 4 vCPUs (AMD EPYC).", "search for a reaction's path, with the learned potential OrbMol-v2, 2 runs (21 atoms): 658 to 687 s each on 16 vCPUs (AMD EPYC).", "ωB97X-D3(BJ) saddle search and vibrations, and single points in four functionals, in PySCF (21 atoms): 27,516 s on 16 vCPUs (AMD EPYC).", "ωB97X-D3(BJ) relaxation of a complex, its vibrations, and single points in four functionals, in PySCF (21 atoms): 4,191 s on 16 vCPUs (Intel Xeon).", "CCSD(T) in a triple-zeta basis, and MP2 in that and a quadruple-zeta one, in PySCF, 2 runs (8 to 11 atoms): 1,747 to 1,803 s each on 16 vCPUs (AMD EPYC).", "CCSD(T) in a triple-zeta basis, and MP2 in that and a quadruple-zeta one, in PySCF, 2 runs (10 to 13 atoms): 258 to 398 s each on 8 vCPUs (AMD EPYC)."]}